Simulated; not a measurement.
{"formula": "CsCa2Cl5", "space_group": "Immm", "property": "effective masses", "method": {"name": "r²SCAN+rVV10 without spin–orbit coupling or phonons, as the bare bands' conductivity masses, averaged over each edge's carriers at 300 K", "program": "The DFT code and BoltzTraP2 26.3.1", "known_error": "We have no test on bands as narrow as its holes', whose masses depend strongly on the functional, and whose real carriers often hop as small polarons, while in our tests the electrons' masses of 12 semiconductors were 8% off HSE06's."}, "notes": ["A carrier's mass is the harmonic mean over directions.", "The distance to the next band is the least at one k-point, among the states within 0.1 eV of the edge.", "Coordinates of k are in the reciprocal axes of the conventional cell.", "The remaining notes are on the crystal's structure and ground state.", "The gap of a halide in r²SCAN+rVV10 is typically 25 to 35% too narrow, by our tests."], "structure": {"cell": {"a": 4.228, "b": 7.028, "c": 14.748}, "sites": [["Cs", "2a", 0, 0, 0], ["Ca", "4j", 0.5, 0, 0.316], ["Cl", "2d", 0.5, 0, 0.5], ["Cl", "8l", 0, 0.2574, 0.3406]], "relaxed_in": "r²SCAN+rVV10", "starting_structure": "a guess, made by putting other elements into a known structure and scaling its cell"}, "values": {"electron_mass_mₑ": 0.78, "electron_masses_by_direction_mₑ": {"along a": 0.56, "along c": 0.91, "along b": 1.1}, "electron_density_of_states_mass_mₑ": 0.79, "effective_density_of_conduction_states_at_300_K_per_cm3": 1.8e+19, "conduction_bottom_at": "zone-boundary point k = (0, 0, 1)", "distance_to_the_next_conduction_band_eV": 0.6, "hole_mass_mₑ": 8.8, "hole_masses_by_direction_mₑ": {"along a": 4.9, "along c": 12, "along b": 20}, "hole_density_of_states_mass_mₑ": 10, "effective_density_of_valence_states_at_300_K_per_cm3": 8.2e+20, "valence_top_at": "Γ", "distance_to_the_next_valence_band_eV": 0.1}, "ground_state": {"method": "r²SCAN+rVV10", "program": "dft", "energy_above_hull_meV_per_atom": 23, "magnetic_order": "none"}, "run_times": {"this_property": ["r²SCAN+rVV10 single point with band energies (8 atoms, 48 k-points, bands at 51 k-points): 12 s on 4 vCPUs (Intel Xeon).", "r²SCAN+rVV10 single point with band energies, 4 runs (8 atoms, 48 k-points): from 8 s (bands at 287 k-points) to 19 s (bands at 320 k-points) on 16 vCPUs (Intel Xeon), summing to 51 s.", "BoltzTraP2, band interpolation and Boltzmann transport (8 atoms, 4 bands, 439 irreducible k-points): 5 s on 4 vCPUs (AMD EPYC).", "Together these used 15 vCPU-minutes."]}}